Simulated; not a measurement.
{"formula": "Na4MgGe2S6", "space_group": "C2", "property": "band gap", "method": {"name": "HSE06, without phonons or spin–orbit coupling, but for the values that name the coupling", "program": "dft", "known_error": "In our tests on 150 semiconductors to which it gave 1 to 4 eV, HSE06 missed the measured gap by 0.3 eV on average, and was up to about 1 eV too narrow in ionic ones."}, "notes": ["HSE06's band edges were sought on its k-mesh, at points where the ground state's bands lie at or near their edges, and where its own levels pointed to a narrower gap. So a place that symmetry doesn't fix is usually taken from those bands, and is only rough.", "Coordinates of k are in the reciprocal axes of the conventional cell."], "structure": {"cell": {"a": 7.443, "b": 11.422, "c": 6.795, "beta": 106.76}, "sites": [["Na", "2a", 0, 0, 0], ["Na", "2a", 0, 0.3159, 0], ["Na", "2a", 0, 0.675, 0], ["Na", "2b", 0, 0.8491, 0.5], ["Mg", "2b", 0, 0.4843, 0.5], ["Ge", "4c", 0.1674, 0.162, 0.5556], ["S", "4c", 0.2224, 0.5059, 0.2551], ["S", "4c", 0.2276, 0.6522, 0.7173], ["S", "4c", 0.2345, 0.3296, 0.7324]], "relaxed_in": "r²SCAN", "starting_structure": "a guess, made by putting other elements into another crystal's structure, and relaxing or resizing it with learned potentials"}, "values": {"band_gap_eV": 3.63, "gap_type": "direct", "valence_top_at": "near k = (0.25, 0, 0.32)", "conduction_bottom_at": "near k = (0.25, 0, 0.32)", "least_direct_gap_eV": 3.63, "band_gap_with_spin_orbit_eV": 3.61}, "ground_state": {"method": "r²SCAN", "program": "dft", "energy_above_hull_meV_per_atom": 0, "band_gap_eV": 3.02, "magnetic_order": "none"}, "notes_on_the_results": {"notes": ["The valence bands are as high at a point near k = (0.32, 0, 0.19), to within 0.01 eV.", "The conduction bands are as low at the zone-boundary point k = (0, 0, 0.5), to within 0.01 eV.", "The gap with spin–orbit coupling is HSE06's, less the 0.02 eV that the coupling takes from the gap in r²SCAN on this structure."]}, "run_times": {"this_property": ["HSE06 single point with band energies (13 atoms, 3×3×3 k-mesh, bands at 7 k-points): 36 s on 16 vCPUs (Intel Xeon).", "r²SCAN+SOC single point with band energies (13 atoms, 36 k-points, with a search for the band edges over many further k-points): 68 s on 16 vCPUs (Intel Xeon).", "Together these used 28 vCPU-minutes.", "Of these, the runs added for a study of the band edges with spin–orbit coupling (methods run: r²SCAN+SOC) used 18 vCPU-minutes.", "A calculation may also rest on runs that weren't added for it."]}}